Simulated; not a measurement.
{"formula": "La3BiSn4O14", "space_group": "R-3m", "property": "elastic stiffness", "method": {"name": "r²SCAN, from the stresses under strains of about 1% with the atoms relaxed, at 0 K", "program": "dft", "known_error": "In our tests of r²SCAN on semiconductors and insulators without moments, the bulk modulus was typically 6% from the measured one (167 crystals), and the shear modulus 4%, mostly too high (57)."}, "notes": ["The constants are the independent ones, in Voigt's notation, with x along a and y in the plane of a and b.", "The first three moduli are a polycrystal's, as Hill's means of Reuss's and Voigt's bounds, and they give the sound speeds and the Debye temperature. The hydrostatic bulk modulus is a single crystal's, in the limit of zero pressure. The minimum conductivity is Cahill's estimate of what vibrations alone would carry in the same solid fully disordered, at high temperature, and isn't the crystal's.", "An elastically stable crystal can still have unstable vibrations.", "The values leave out spin–orbit coupling."], "structure": {"cell": {"a": 7.58, "c": 18.472}, "sites": [["La", "9d", 0.5, 0, 0.5], ["Bi", "3a", 0, 0, 0], ["Sn", "3b", 0, 0, 0.5], ["Sn", "9e", 0.5, 0, 0], ["O", "6c", 0, 0, 0.1237], ["O", "18h", 0.1369, 0.8631, 0.4435], ["O", "18h", 0.1366, 0.8634, 0.6931]], "relaxed_in": "r²SCAN", "starting_structure": "a guess, made by putting other elements into another crystal's structure, and relaxing or resizing it with learned potentials"}, "values": {"bulk_modulus_GPa": 173, "shear_modulus_GPa": 83.5, "young_modulus_GPa": 216, "poisson_ratio": 0.29, "elastically_stable": true, "elastic_constants_GPa": {"C11": 282, "C12": 117, "C13": 116, "C33": 297, "C44": 82.4, "C14": 3.1}, "density_g_per_cm3": 7.18, "hydrostatic_bulk_modulus_GPa": 173, "bulk_modulus_bounds_GPa": [173, 173], "shear_modulus_bounds_GPa": [83.4, 83.6], "universal_anisotropy_index": 0.01, "bulk_over_shear_modulus": 2.08, "young_moduli_along_x_y_z_GPa": [215, 215, 229], "linear_compressibilities_along_x_y_z_per_TPa": [1.97, 1.97, 1.83], "longitudinal_sound_speed_km_per_s": 6.3, "transverse_sound_speed_km_per_s": 3.41, "mean_sound_speed_km_per_s": 3.81, "debye_temperature_K": 471, "minimum_lattice_thermal_conductivity_W_per_m_K": 1.3}, "ground_state": {"method": "r²SCAN", "program": "dft", "energy_above_hull_meV_per_atom": 2, "magnetic_order": "none"}, "notes_on_the_results": {"notes": ["The remaining notes are on the crystal's structure and ground state.", "Without spin–orbit coupling, a wide gap in r²SCAN of an oxide of Bi is typically within about 10% of the measured edge of absorption."]}, "run_times": {"this_property": ["r²SCAN relaxation in a fixed cell for the elastic constants, 4 runs (22 atoms, 4×4×4 k-mesh): from 15 s to 25 s (both of those: 3 steps) on 16 vCPUs (AMD EPYC), summing to 78 s."]}}